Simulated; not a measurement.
{"film": "amorphous In–Ga–Zn oxide (In:Ga:Zn = 3:1:1)", "defect": "an added O₂ molecule", "series": "O₂ molecules in amorphous In–Ga–Zn oxide (In:Ga:Zn = 3:1:1), from site to site", "method": "Plane-wave PAW DFT in our DFT code, at the one k-point (¼, ¼, ¼) and at the film's own fixed lattice. r²SCAN found the structures, with the middle of a smooth cutoff at 330 eV in the searches and then at 540 eV. HSE06, DD-PBE0 and HISS are single points at those structures, at 510 eV. DD-PBE0 has 1/ε∞ = 0.26 of exact exchange, by the film's calculated ε∞, and HISS is a double range-separated hybrid. An even number of electrons was relaxed without spin, and then tested for a lower magnetic state in r²SCAN, but not in the hybrids. \"HSE06, relaxed\" is no single point, but has each structure converged again in HSE06. At each charge DFT relaxed starting structures about the site. Where a first round of those gave a form of the wanted sort, with an even number of electrons, a learned potential proposed more. The lowest form of that sort was taken, which needn't be the lowest in the cell. Where hops were searched, it then settled, step by step, into any lower minimum that it reaches with its charge kept, either over less than 0.2 eV or, if that minimum is no hop away, by a way no higher than its lowest hop. The film wasn't annealed about it. The two added O stay bonded: as a molecule at 0, a superoxide at −1 and a peroxide at −2. Unlike other even forms, the molecule was relaxed with spin, as a triplet, and has to keep at least 1.4 of its spin of 2 on its own atoms. Two separate added O may lie lower, and so may the charge −4, as two oxide ions. The first starts lay within about 3.5 Å of the chosen O, and were followed wherever they relaxed to. No dispersion correction was added, which would lower a molecule's energy in the film. Its turning and rattling are treated as harmonic vibrations, which is crude in a wide void. A hop moves the defect by over 1.5 Å, or changes which anions are bonded to each other. It keeps its charge all the way, and in r²SCAN has a barrier back of at least 0.15 eV. Ways on which the charge leaves for a band weren't aimed at, and don't count. A hop may only cross the void that it's in, and leaving that can take several times as much, so the lowest doesn't show how mobile it is. It starts beside its cell's widest void, so the barriers to leaving that are probably higher than those between narrower places. Only the triplet's moves to other voids were aimed at, and at most sites only to those in which the molecule has at least 1.6 of its spin. That shuts out narrow voids, and any where it shares its spin with the film's O. A way counts if it keeps 1.4 at every minimum, though it may have less at a saddle. Splitting, or bonding to the film's O as a singlet, may be easier. A hop's barrier is r²SCAN's highest saddle over the start, with no zero-point energy or correction for images. Where it has several, those within 0.1 eV of that one were tested too, and some lower ones, as where its prefactor is large. Its rate adds the waiting time over any of them that lengthens the wait by a quarter or more in some method. An untested one may still be the slowest. A rate is along that one way, and counts no time in any minimum but the start. A hop's end may fall further. A single hop may be undone, so these aren't the activation energies of diffusion. Climbing-image nudged elastic bands (NEBs) ran towards the likeliest neighbouring minima. A saddle was sought at each hump, and any that converged was relaxed down both sides, until saddles, or NEBs with no hump, joined the two ends, or a few rounds had run. The lowest hops found are given, with each sort of end in turn. Rates are from harmonic transition-state theory with quantum modes and no thermal expansion, times Skodje and Truhlar's tunnelling factor for a parabolic barrier. A prefactor is one saddle's rate divided by exp(−barrier/kT), so it includes the zero-point energy, which the barrier leaves out. Every method's rate has r²SCAN's prefactor, in which any other mode within 15 cm⁻¹ of zero counts as 15. The modes are the whole cell's, at the lower cutoff. Structures and charges are r²SCAN's. A way that was still unjoined after a few rounds of NEBs was dropped, unless those put it under every joined hop, in which case more were run. In, Ga and Zn count as bonded to O, F or N within 2.65, 2.35 and 2.5 Å, and to Cl within 0.35 more. Two anions are bonded within 2.1 Å, or 2.3 with Cl. A metal's count of O leaves out an added O₂. Its bond to O is broken or made if it passes that length by 0.15 Å on both sides.", "film's_making": "The film is modelled by 8 cubic, periodic and stoichiometric cells of 168 atoms, with no surface and no hydrogen of their own. A learned potential cooled each from a melt, at 10 K/ps from 1,900 to 700 K, at no pressure. r²SCAN relaxed the cells to zero pressure, though a cube keeps a shear stress of about 1 GPa, and aged them: it put a vacancy (neutral, and +2) or a proton at each O, or a hydride beside each metal atom, relaxed, undid that and relaxed again, and kept any form that was over 0.04 eV lower with no O–O or metal–metal bond. A wider search can still find lower ones. A sputtered or ALD film isn't made so, and its structure may differ.", "known_errors": "At 14 sites of seven such defects in two compositions, r²SCAN's search was repeated with about twice the starts and paths. Two, of F and Cl in an O's place, found lower starts and hadn't ended. Of the others' 14 lowest barriers, eight stayed within 0.05 eV, and six fell, by 3 to 23%, so a lower hop is often missed. Converged again in cells four times as large, in r²SCAN at the lower cutoff, 13 barriers moved by 0.06 eV (root mean square; 4% of their mean), and one of them by about 20%. Another, which moves 26 atoms, didn't converge there. At the same structures, 94 r²SCAN barriers, none of them O₂'s, differed in VASP by 0.05 eV (root mean square; 4% of their mean), and the oxide ion's by 9%. Against the RPA at the same structures, 131 barriers of F, Cl, N₂ and the oxide ion differed by 8% in r²SCAN, 4% in HSE06, 5% in DD-PBE0 and 14% in HISS (root mean squares, over their mean of 1.3 eV). These defects' prefactors weren't tested, and nor was the harmonic approximation.", "lab_check": "We know of no measured barrier or rate that is surely this defect's, so these values are unchecked.", "cell": {"atoms": "In42 Ga14 Zn14 O98", "side_Å": 13.01, "film's_density_g/cm³": 6.27}, "site": "cell 4, site 103, an O that was chosen beside its cell's widest void", "charges": [{"charge": "0", "start": {"it_is": "a triplet O₂ molecule", "bonds": ["O–O at 1.206 Å"], "its_anions": [{"atom": "O", "its_metals_(and_how_many_O_each_has)": "none", "Bader_charge_e": -0.08, "spin": 0.89}, {"atom": "O", "its_metals_(and_how_many_O_each_has)": "none", "Bader_charge_e": -0.01, "spin": 0.97}]}, "other_charges'_lowest_forms,_with_electrons_at_the_conduction_edge": {"−1": {"away_Å": 0.7, "over_this_start,_with_that_move_but_no_barrier_eV": {"r²SCAN": 0.1, "HSE06": -0.03, "DD-PBE0": -0.37, "HISS": -0.44, "HSE06, relaxed": -0.07}}, "−2": {"away_Å": 2.0, "over_this_start,_with_that_move_but_no_barrier_eV": {"r²SCAN": 0.17, "HSE06": 0.0, "DD-PBE0": -0.68, "HISS": -0.73, "HSE06, relaxed": -0.1}}}, "search": "12 relaxations at neighbouring places, 5 NEBs and 1 saddles, some of which may be the same", "hops": "None with a converged saddle, and its charge and spin kept all the way, was found within about 3.5 eV, which doesn't show that there is none.", "notes": ["In HSE06, DD-PBE0, HISS and relaxed HSE06, another charge's lowest form lies under this one, so it may sooner change its charge in a film that has free electrons. Doing so in place may take more."]}], "note_on_the_runs": "A run of rough relaxations has up to four, with the time of all and the steps of the longest.", "run_times": ["rough r²SCAN relaxations of a search, in our DFT code, 3 runs (170 atoms): 984 to 1,433 s each on 8 vCPUs (AMD EPYC, Intel Xeon).", "rough r²SCAN bands, with their saddles and descents, in our DFT code, 5 runs (170 atoms): 568 to 4,678 s each on 8 vCPUs (AMD EPYC, Intel Xeon)."]}